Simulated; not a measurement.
{"series": "Adsorption of compounds of Al on TiN(111), with a full layer of O in the places of the next N, beyond DFT", "what_changes": "the ligands", "about": "These values are gathered from the members' own records, and the series may have further members that aren't given here. A pair of members is compared in the methods that have both. The methods disagree on it if two put it in opposite orders, each by more than any stated margin, and it's otherwise too close to tell if one is within that margin. Signs are counted likewise. A percentage is null where the mean size is within the margin. Agreement between methods doesn't show that they're right.", "quantities": [{"quantity": "adsorption energy, in eV", "methods_and_checks": ["Plane-wave PAW DFT, with one adsorbate in a periodic slab's cell. A learned potential proposed the poses, r²SCAN+rVV10 relaxed the best, and the other functionals took its lowest structure, which they relaxed again on metals and left as it was elsewhere, so another form may be lower in them. Each value is for the lowest structure found in which the adsorbate stays whole, counted from the clean slab and the free adsorbate, and is negative for binding. A member that reacted in every start, or in effect in its lowest structure, is missing. Reactions weren't searched for and no barrier was calculated, so a member with no remark on a lower product may be only metastable too. Members can also differ in their cell, as each one's coverage shows, and unlike surfaces in their slab's thickness and in how fully they're ended. The methods beyond DFT are single points on r²SCAN+rVV10's structures. The RPA takes the whole slab and PBEsol's orbitals, and rSE adds renormalised single excitations. A CCSD(T)-corrected value is RPA+rSE's on the slab, or failing that r²SCAN+rVV10's, plus CCSD(T)'s difference from it on a capped cluster."], "members": [{"member": "AlCl3", "note": "1.1 per nm²; Cl bonded to the surface's Ti at 2.35 Å, with 3 Ti–N bonds of the slab opened; counted from the monomer, though its vapour can be largely dimers; in r²SCAN+rVV10 its class is unchecked against measurements; in RPA its class is unchecked against measurements", "RPA": -1.32, "rev-vdW-DF2": -1.33, "vdW-DF2": -1.89}, {"member": "AlMe2Cl", "note": "1.1 per nm²; Cl bonded to the surface's Ti at 2.29 Å, with 1 Al–Cl bond much stretched, with 3 Ti–N bonds of the slab opened; counted from the monomer, though its vapour can be largely dimers; in r²SCAN+rVV10 its class is unchecked against measurements; its own record has a doubt; in RPA its class is unchecked against measurements", "RPA": -1.31}, {"member": "AlMe3", "note": "1.1 per nm²; C bonded to the surface's Ti at 2.14 Å, with 3 Ti–N bonds of the slab opened; counted from the monomer, though its vapour can be largely dimers; the search also met a lower product of a reaction, at -1.63 eV in r²SCAN+rVV10; in r²SCAN+rVV10 its class is unchecked against measurements; in RPA its class is unchecked against measurements", "RPA": -0.84, "r²SCAN+rVV10": -1.1, "rev-vdW-DF2": -0.91}]}]}